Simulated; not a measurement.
{"series": "Thermal ALD on Ir(211) from Ir(C2H4)2(acac)", "what_changes": "the co-reactant", "about": "These values are gathered from the members' own records, and the series may have further members that aren't given here. A pair of members is compared in the methods that have both. The methods disagree on it if two put it in opposite orders, each by more than any stated margin, and it's otherwise too close to tell if one is within that margin. Signs are counted likewise. A percentage is null where the mean size is within the margin. Agreement between methods doesn't show that they're right.", "quantities": [{"quantity": "the lowest temperature at which the film grows, limited or not, in K", "methods_and_checks": ["Our own mean-field simulations of thermal ALD on one face of the film, every 25 °C from 50 to 650 °C, with rate constants from plane-wave DFT: rev-vdW-DF2's structures and vibrations, and each functional's single points. Doses are 10 Pa of the precursor for 2 s and 100 Pa of each co-reactant for 10 s. optB88-vdW is close kin to rev-vdW-DF2, and RPBE has no dispersion, which can give a molecule a false barrier to landing. The model has only the film's own surface and buries free carbon only where a quantity says so, so it can miss the decomposition that ends a real window. It assumes that by-products never return, so that an uphill cycle can run, that a dose of Si or B limits itself, and that just one layer of a compound film can react in a cycle, and mixes freely. It also assumes that H and a co-reactant's own species don't crowd the precursor's, though in DFT's layers they do. Many windows rest on that, so a note gives rev-vdW-DF2's value with shared crowding where it differs. Each cycle has its own list of steps, whose choice can change a carbon-bearing precursor's growth hundreds of times, and decide whether there is any. A full layer can jam, since a step's products need their whole size in it, which can give a false lack of growth. Growth can be very sensitive to those sizes: making one residue 7% smaller cut one cycle's a hundredfold, and giving fragments that differ only in H their own sizes, in place of one, moved some onsets by over 200 K, in several functionals alike. Growth counts as the film's where it's near its composition, the precursor doesn't go on depositing with its residues, and no one foreign solid stays favoured, with over one atom a nm² of its foreign elements on the face, through all the doses (in unlimited growth, the precursor's) of the last cycle, or of most of the last ones where they swing. One usually is after some dose, so a real film may be impure. Growth doesn't count as self-limited where a longer dose of the precursor, or of a co-reactant with Al or Zn, was found to raise the deposit steeply, to several layers. All four functionals put every checked deposition from a halide, a carbonyl or RuO4 too far uphill, by about half of its enthalpy's mean size, so a lack of growth, or etching, may be false even where they agree. This model missed our pass mark against published processes (70% of each outcome right, and temperatures within 50 K, better than guessing their median and 75% in order). So did an earlier version, whose cases guided its changes. It ran at its own doses, on flat faces, and is fitted to no case, but wasn't built blind to any. Growth counted, self-limited or not, at any temperature that the paper tried, unless one foreign solid stayed favoured. The figures are rev-vdW-DF2's. Its new cases are too few for a pass. Of 6 processes that grew the metal, it grew it in 3, but all of those are just old cases with one more dose. In 6 that grew an oxide or a nitride, it grew no metal, but nothing else either. For 7 precursors, its temperatures of decomposition were a mean 219 K from the published ones (42% of the absolute temperature; +162 K with its sign), or 120 K (23%; +40 K) if their carbon can become graphite, against 85 K for guessing their median. Many of the published ones are only upper bounds, and one is disputed. On the old cases, which are no test of the changes, it grew the metal in 19 of the 24 that did (RPBE in 4, and rev-vdW-DF2 in 2 if every adsorbate crowds every other), and wrongly in 3 of the 11 that didn't. It was off by 78 K (16%; +58 K) in 18 lowest reported temperatures of growth, against 47 K for guessing, and by 267 K (50%; +255 K) in 8 of decomposition, or 126 K (24%; +37 K) with graphite, against 86 K. Temperatures outside 50 to 650 °C count as those ends, and without graphite 9 of the 15 precursors didn't decompose below 650 °C. Most of the processes that grew the metal burn the ligands of Ru, Rh or Ir, and none confirms the model's growth from a chloride, or of a silicide or an aluminide. The model also missed our pass mark on published processes for Co, Cu, Ni, Pt, W and four nitrides, with no silicide or aluminide among them. They were listed beforehand, but the model was then changed after runs on closely related cycles, and a few weren't calculated. In rev-vdW-DF2 it grew the metal in 13 of 15 that did (7 if every adsorbate crowds every other, and 4 in RPBE), though two of those were only a Cu precursor's own decomposition. The count stayed at 13 until more of nitrogen's steps were added, which made it 14, but that came after these results had been seen, so the gain is no test. It grew the metal in just 2 of 12 more that had been set aside as poorer tests. It grew a conducting nitride in 2 of 10 that did, and only from 450 °C. Of 28 that gave an oxide, another nitride or nothing, it wrongly grew the conductor in 11 (4 with that crowding), and nothing in 14. With O₂ or O₃ as the only co-reactant, all 12 processes of Co, Cu, Ni and W really gave oxides, but it gave the metal in 7. It was off by a mean 122 K (23% of the absolute temperature; +89 K with its sign) in 11 lowest reported temperatures of growth, most of all on the nitrides, against 79 K for guessing their median. In 11 temperatures of decomposition, many only bounds and none on Cu or Ni, it was off by 264 K (51%; +264 K), or 135 K (26%; +84 K) with graphite, against 66 K. Those figures count as 650 °C the 2 that didn't grow below that, and the 7 that didn't decompose (1 with graphite)."], "members": [{"member": "B2H6", "note": "None up to 923 K in rev-vdW-DF2, r²SCAN+rVV10, optB88-vdW and RPBE. In the model all sites are alike, and each fragment and top has the best place that was found, so on this face every site can act as the step's edge, and the terraces have no paths of their own. The precursor's carbon has no sink in the model's main runs, so any that stays shuts the face, and limits the growth by assumption. A lack of deposition by the precursor alone, or a window's upper end, is therefore no sign that it's stable. In the other limit, if its carbon can also become graphite with no barrier, which may be too easy, the precursor alone first goes on depositing at 200 °C in rev-vdW-DF2. Only bare C atoms and chains become graphite, so any other fragments can jam the face, and delay that by over 100 K. Near or below the simulated amounts of B*, DFT's layers rebuild the face or react, so their saturation is unsure, and a real face may go on reacting."}, {"member": "CH3OH", "note": "None up to 923 K in rev-vdW-DF2, r²SCAN+rVV10, optB88-vdW and RPBE. The cycles already deposit from 923 K in optB88-vdW (solid C), and only the favouring of that solid keeps this from counting. How much of it would form wasn't calculated. In the model all sites are alike, and each fragment and top has the best place that was found, so on this face every site can act as the step's edge, and the terraces have no paths of their own. The precursor's carbon has no sink in the model's main runs, so any that stays shuts the face, and limits the growth by assumption. A lack of deposition by the precursor alone, or a window's upper end, is therefore no sign that it's stable. In the other limit, if its carbon can also become graphite with no barrier, which may be too easy, the precursor alone first goes on depositing at 200 °C in rev-vdW-DF2. Only bare C atoms and chains become graphite, so any other fragments can jam the face, and delay that by over 100 K."}, {"member": "H2", "note": "With shared crowding, 498 K. The cycles already deposit from 423 K in rev-vdW-DF2 (solid C), 448 K in r²SCAN+rVV10 (solid C) and 448 K in optB88-vdW (solid C), and only the favouring of that solid keeps this from counting. How much of it would form wasn't calculated. At 300 °C rev-vdW-DF2 favours solid C after Ir(C2H4)2(acac), by 1.07 eV an atom. The model keeps such atoms on top, for another dose to remove, so a real film may be less pure, or that solid. In the model all sites are alike, and each fragment and top has the best place that was found, so on this face every site can act as the step's edge, and the terraces have no paths of their own. The precursor's carbon has no sink in the model's main runs, so any that stays shuts the face, and limits the growth by assumption. A lack of deposition by the precursor alone, or a window's upper end, is therefore no sign that it's stable. In the other limit, if its carbon can also become graphite with no barrier, which may be too easy, the precursor alone first goes on depositing at 200 °C in rev-vdW-DF2. Only bare C atoms and chains become graphite, so any other fragments can jam the face, and delay that by over 100 K.", "rev-vdW-DF2": 473.0, "r²SCAN+rVV10": 473.0, "optB88-vdW": 473.0, "RPBE": 548.0}, {"member": "H2O", "note": "With shared crowding, 798 K. The cycles already deposit from 448 K in rev-vdW-DF2 (solid C), 473 K in r²SCAN+rVV10 (solid C) and 473 K in optB88-vdW (solid C), and only the favouring of that solid keeps this from counting. How much of it would form wasn't calculated. At 325 °C rev-vdW-DF2 favours solid C after Ir(C2H4)2(acac), by 1.05 eV an atom. The model keeps such atoms on top, for another dose to remove, so a real film may be less pure, or that solid. In the model all sites are alike, and each fragment and top has the best place that was found, so on this face every site can act as the step's edge, and the terraces have no paths of their own. The precursor's carbon has no sink in the model's main runs, so any that stays shuts the face, and limits the growth by assumption. A lack of deposition by the precursor alone, or a window's upper end, is therefore no sign that it's stable. In the other limit, if its carbon can also become graphite with no barrier, which may be too easy, the precursor alone first goes on depositing at 200 °C in rev-vdW-DF2. Only bare C atoms and chains become graphite, so any other fragments can jam the face, and delay that by over 100 K.", "rev-vdW-DF2": 498.0, "r²SCAN+rVV10": 523.0, "optB88-vdW": 498.0, "RPBE": 548.0}, {"member": "HCOOH", "note": "With shared crowding, 723 K. The cycles already deposit from 498 K in rev-vdW-DF2 (solid C), 523 K in r²SCAN+rVV10 (solid C) and 498 K in optB88-vdW (solid C), and only the favouring of that solid keeps this from counting. How much of it would form wasn't calculated. At 375 °C rev-vdW-DF2 favours solid C after Ir(C2H4)2(acac), by 1.07 eV an atom. The model keeps such atoms on top, for another dose to remove, so a real film may be less pure, or that solid. In the model all sites are alike, and each fragment and top has the best place that was found, so on this face every site can act as the step's edge, and the terraces have no paths of their own. The precursor's carbon has no sink in the model's main runs, so any that stays shuts the face, and limits the growth by assumption. A lack of deposition by the precursor alone, or a window's upper end, is therefore no sign that it's stable. In the other limit, if its carbon can also become graphite with no barrier, which may be too easy, the precursor alone first goes on depositing at 200 °C in rev-vdW-DF2. Only bare C atoms and chains become graphite, so any other fragments can jam the face, and delay that by over 100 K.", "rev-vdW-DF2": 598.0, "r²SCAN+rVV10": 623.0, "optB88-vdW": 598.0, "RPBE": 598.0}, {"member": "N2H4", "note": "With shared crowding, 573 K. The cycles already deposit from 448 K in rev-vdW-DF2 (solid C), 473 K in r²SCAN+rVV10 (solid C) and 473 K in optB88-vdW (solid C), and only the favouring of that solid keeps this from counting. How much of it would form wasn't calculated. At 375 °C rev-vdW-DF2 favours solid C after Ir(C2H4)2(acac), by 1.08 eV an atom. The model keeps such atoms on top, for another dose to remove, so a real film may be less pure, or that solid. In the model all sites are alike, and each fragment and top has the best place that was found, so on this face every site can act as the step's edge, and the terraces have no paths of their own. The precursor's carbon has no sink in the model's main runs, so any that stays shuts the face, and limits the growth by assumption. A lack of deposition by the precursor alone, or a window's upper end, is therefore no sign that it's stable. In the other limit, if its carbon can also become graphite with no barrier, which may be too easy, the precursor alone first goes on depositing at 200 °C in rev-vdW-DF2. Only bare C atoms and chains become graphite, so any other fragments can jam the face, and delay that by over 100 K.", "rev-vdW-DF2": 598.0, "r²SCAN+rVV10": 648.0, "optB88-vdW": 598.0, "RPBE": 548.0}, {"member": "NH3", "note": "With shared crowding, 748 K. The cycles already deposit from 498 K in rev-vdW-DF2 (solid C), 523 K in r²SCAN+rVV10 (solid C) and 473 K in optB88-vdW (solid C), and only the favouring of that solid keeps this from counting. How much of it would form wasn't calculated. At 350 °C rev-vdW-DF2 favours solid C after Ir(C2H4)2(acac), by 1.07 eV an atom. The model keeps such atoms on top, for another dose to remove, so a real film may be less pure, or that solid. In the model all sites are alike, and each fragment and top has the best place that was found, so on this face every site can act as the step's edge, and the terraces have no paths of their own. The precursor's carbon has no sink in the model's main runs, so any that stays shuts the face, and limits the growth by assumption. A lack of deposition by the precursor alone, or a window's upper end, is therefore no sign that it's stable. In the other limit, if its carbon can also become graphite with no barrier, which may be too easy, the precursor alone first goes on depositing at 200 °C in rev-vdW-DF2. Only bare C atoms and chains become graphite, so any other fragments can jam the face, and delay that by over 100 K.", "rev-vdW-DF2": 548.0, "r²SCAN+rVV10": 573.0, "optB88-vdW": 548.0, "RPBE": 548.0}, {"member": "O2", "note": "None up to 923 K in RPBE. With shared crowding, 623 K. The cycles already deposit from 448 K in r²SCAN+rVV10 (solid C), and only the favouring of that solid keeps this from counting. How much of it would form wasn't calculated. At 300 °C rev-vdW-DF2 favours solid C after Ir(C2H4)2(acac), by 1.05 eV an atom; and IrO2 after O2, by 0.42 eV an atom. The model keeps such atoms on top, for another dose to remove, so a real film may be less pure, or that solid. In the model all sites are alike, and each fragment and top has the best place that was found, so on this face every site can act as the step's edge, and the terraces have no paths of their own. The precursor's carbon has no sink in the model's main runs, so any that stays shuts the face, and limits the growth by assumption. A lack of deposition by the precursor alone, or a window's upper end, is therefore no sign that it's stable. In the other limit, if its carbon can also become graphite with no barrier, which may be too easy, the precursor alone first goes on depositing at 200 °C in rev-vdW-DF2. Only bare C atoms and chains become graphite, so any other fragments can jam the face, and delay that by over 100 K. IrO2 or IrO3 leaves as fast as its vapour pressure in the model allows at 325 to 650 °C in rev-vdW-DF2; 500 to 650 °C in r²SCAN+rVV10; 325 to 650 °C in optB88-vdW. That rate is an upper bound, and the pressure can be several powers of ten off, so any etching, onset or end of growth there is unsure. Up to 400 °C the film is etched as IrO3 in only some functionals (400 °C in rev-vdW-DF2; 100 to 400 °C in RPBE), so that may be their error. At 100 °C that gas's vapour pressure is about 1e-16 Pa in rev-vdW-DF2, 1e-25 Pa in r²SCAN+rVV10, 1e-17 Pa in optB88-vdW and 1e3 Pa in RPBE. In rev-vdW-DF2 at 125 to 475 °C the cycles leave over 1.5 units of adsorbed oxide on each nm². It's crowded by its footprint, a rough rule on which the growth can depend strongly.", "rev-vdW-DF2": 473.0, "r²SCAN+rVV10": 498.0, "optB88-vdW": 498.0}, {"member": "O2 and then H2", "note": "None up to 923 K in RPBE. With shared crowding, 498 K. At 250 °C rev-vdW-DF2 favours solid C after Ir(C2H4)2(acac), by 1.15 eV an atom; and IrO2 after O2, by 0.47 eV an atom. The model keeps such atoms on top, for another dose to remove, so a real film may be less pure, or that solid. In the model all sites are alike, and each fragment and top has the best place that was found, so on this face every site can act as the step's edge, and the terraces have no paths of their own. The precursor's carbon has no sink in the model's main runs, so any that stays shuts the face, and limits the growth by assumption. A lack of deposition by the precursor alone, or a window's upper end, is therefore no sign that it's stable. In the other limit, if its carbon can also become graphite with no barrier, which may be too easy, the precursor alone first goes on depositing at 200 °C in rev-vdW-DF2. Only bare C atoms and chains become graphite, so any other fragments can jam the face, and delay that by over 100 K. IrO2 or IrO3 leaves as fast as its vapour pressure in the model allows at 325 to 650 °C in rev-vdW-DF2; 500 to 650 °C in r²SCAN+rVV10; 325 to 650 °C in optB88-vdW. That rate is an upper bound, and the pressure can be several powers of ten off, so any etching, onset or end of growth there is unsure. Up to 400 °C the film is etched as IrO3 in only some functionals (400 °C in rev-vdW-DF2; 400 °C in optB88-vdW; 100 to 400 °C in RPBE), so that may be their error. At 100 °C that gas's vapour pressure is about 1e-16 Pa in rev-vdW-DF2, 1e-25 Pa in r²SCAN+rVV10, 1e-17 Pa in optB88-vdW and 1e3 Pa in RPBE.", "rev-vdW-DF2": 423.0, "r²SCAN+rVV10": 423.0, "optB88-vdW": 423.0}, {"member": "O3", "note": "None up to 923 K in RPBE. With shared crowding, 648 K. The cycles already deposit from 448 K in rev-vdW-DF2 (solid IrO2), and only the favouring of that solid keeps this from counting. How much of it would form wasn't calculated. At 300 °C rev-vdW-DF2 favours solid C after Ir(C2H4)2(acac), by 1.05 eV an atom; and IrO2 after O3, by 1.06 eV an atom. The model keeps such atoms on top, for another dose to remove, so a real film may be less pure, or that solid. In the model all sites are alike, and each fragment and top has the best place that was found, so on this face every site can act as the step's edge, and the terraces have no paths of their own. The precursor's carbon has no sink in the model's main runs, so any that stays shuts the face, and limits the growth by assumption. A lack of deposition by the precursor alone, or a window's upper end, is therefore no sign that it's stable. In the other limit, if its carbon can also become graphite with no barrier, which may be too easy, the precursor alone first goes on depositing at 200 °C in rev-vdW-DF2. Only bare C atoms and chains become graphite, so any other fragments can jam the face, and delay that by over 100 K. IrO2 or IrO3 leaves as fast as its vapour pressure in the model allows at 325 and 400 to 650 °C in rev-vdW-DF2; 500 to 650 °C in r²SCAN+rVV10; 325 to 650 °C in optB88-vdW; 75 °C in RPBE. That rate is an upper bound, and the pressure can be several powers of ten off, so any etching, onset or end of growth there is unsure. Up to 400 °C the film is etched as IrO3 in only some functionals (400 °C in rev-vdW-DF2; 50 to 400 °C in RPBE), so that may be their error. At 50 °C that gas's vapour pressure is about 1e-21 Pa in rev-vdW-DF2, 1e-30 Pa in r²SCAN+rVV10, 1e-22 Pa in optB88-vdW and 1e2 Pa in RPBE. In rev-vdW-DF2 at 50 to 100 and 175 to 475 °C the cycles leave over 1.5 units of adsorbed oxide on each nm². It's crowded by its footprint, a rough rule on which the growth can depend strongly.", "rev-vdW-DF2": 473.0, "r²SCAN+rVV10": 473.0, "optB88-vdW": 498.0}, {"member": "O3 and then H2", "note": "None up to 923 K in RPBE. With shared crowding, 448 K. At 275 °C rev-vdW-DF2 favours solid C after Ir(C2H4)2(acac), by 1.08 eV an atom; and IrO2 after O3, by 1.11 eV an atom. The model keeps such atoms on top, for another dose to remove, so a real film may be less pure, or that solid. In the model all sites are alike, and each fragment and top has the best place that was found, so on this face every site can act as the step's edge, and the terraces have no paths of their own. The precursor's carbon has no sink in the model's main runs, so any that stays shuts the face, and limits the growth by assumption. A lack of deposition by the precursor alone, or a window's upper end, is therefore no sign that it's stable. In the other limit, if its carbon can also become graphite with no barrier, which may be too easy, the precursor alone first goes on depositing at 200 °C in rev-vdW-DF2. Only bare C atoms and chains become graphite, so any other fragments can jam the face, and delay that by over 100 K. IrO2 or IrO3 leaves as fast as its vapour pressure in the model allows at 325 and 400 to 650 °C in rev-vdW-DF2; 500 to 650 °C in r²SCAN+rVV10; 325 to 650 °C in optB88-vdW; 75 °C in RPBE. That rate is an upper bound, and the pressure can be several powers of ten off, so any etching, onset or end of growth there is unsure. Up to 400 °C the film is etched as IrO3 in only some functionals (400 °C in rev-vdW-DF2; 400 °C in optB88-vdW; 50 to 400 °C in RPBE), so that may be their error. At 50 °C that gas's vapour pressure is about 1e-21 Pa in rev-vdW-DF2, 1e-30 Pa in r²SCAN+rVV10, 1e-22 Pa in optB88-vdW and 1e2 Pa in RPBE.", "rev-vdW-DF2": 423.0, "r²SCAN+rVV10": 423.0, "optB88-vdW": 423.0}, {"member": "Si2H6", "note": "None up to 923 K in rev-vdW-DF2, r²SCAN+rVV10, optB88-vdW and RPBE. In the model all sites are alike, and each fragment and top has the best place that was found, so on this face every site can act as the step's edge, and the terraces have no paths of their own. The precursor's carbon has no sink in the model's main runs, so any that stays shuts the face, and limits the growth by assumption. A lack of deposition by the precursor alone, or a window's upper end, is therefore no sign that it's stable. In the other limit, if its carbon can also become graphite with no barrier, which may be too easy, the precursor alone first goes on depositing at 200 °C in rev-vdW-DF2. Only bare C atoms and chains become graphite, so any other fragments can jam the face, and delay that by over 100 K."}, {"member": "SiH4", "note": "None up to 923 K in rev-vdW-DF2, r²SCAN+rVV10, optB88-vdW and RPBE. In the model all sites are alike, and each fragment and top has the best place that was found, so on this face every site can act as the step's edge, and the terraces have no paths of their own. The precursor's carbon has no sink in the model's main runs, so any that stays shuts the face, and limits the growth by assumption. A lack of deposition by the precursor alone, or a window's upper end, is therefore no sign that it's stable. In the other limit, if its carbon can also become graphite with no barrier, which may be too easy, the precursor alone first goes on depositing at 200 °C in rev-vdW-DF2. Only bare C atoms and chains become graphite, so any other fragments can jam the face, and delay that by over 100 K."}], "agreement": {"margin": 25.0, "all methods but RPBE": {"on_each_member's_sign": {"agree": 9, "disagree": 0}, "on_each_pair's_order": {"agree": 28, "disagree": 0, "too_close_to_tell": 8}}, "all methods": {"on_each_member's_sign": {"agree": 9, "disagree": 0}, "on_each_pair's_order": {"agree": 23, "disagree": 0, "too_close_to_tell": 13}}, "r²SCAN+rVV10 against rev-vdW-DF2": {"on_each_member's_sign": {"agree": 9, "disagree": 0}, "on_each_pair's_order": {"agree": 28, "disagree": 0, "too_close_to_tell": 8}, "mean_difference": 16.7, "mean_absolute_difference_as_percent_of_the_mean_size": 3.3, "mean_absolute_difference_in_changes_between_members_as_percent_of_their_mean_size": 25.0}, "optB88-vdW against rev-vdW-DF2": {"on_each_member's_sign": {"agree": 9, "disagree": 0}, "on_each_pair's_order": {"agree": 28, "disagree": 0, "too_close_to_tell": 8}, "mean_difference": 5.56, "mean_absolute_difference_as_percent_of_the_mean_size": 1.1, "mean_absolute_difference_in_changes_between_members_as_percent_of_their_mean_size": 12.5}, "RPBE against rev-vdW-DF2": {"on_each_member's_sign": {"agree": 5, "disagree": 0}, "on_each_pair's_order": {"agree": 3, "disagree": 0, "too_close_to_tell": 7}, "mean_difference": 15.0, "mean_absolute_difference_as_percent_of_the_mean_size": 6.4, "mean_absolute_difference_in_changes_between_members_as_percent_of_their_mean_size": 85.7}}}, {"quantity": "the width of the film's window of self-limited growth up to 400 °C, in K (25 for each temperature in it)", "methods_and_checks": ["Our own mean-field simulations of thermal ALD on one face of the film, every 25 °C from 50 to 650 °C, with rate constants from plane-wave DFT: rev-vdW-DF2's structures and vibrations, and each functional's single points. Doses are 10 Pa of the precursor for 2 s and 100 Pa of each co-reactant for 10 s. optB88-vdW is close kin to rev-vdW-DF2, and RPBE has no dispersion, which can give a molecule a false barrier to landing. The model has only the film's own surface and buries free carbon only where a quantity says so, so it can miss the decomposition that ends a real window. It assumes that by-products never return, so that an uphill cycle can run, that a dose of Si or B limits itself, and that just one layer of a compound film can react in a cycle, and mixes freely. It also assumes that H and a co-reactant's own species don't crowd the precursor's, though in DFT's layers they do. Many windows rest on that, so a note gives rev-vdW-DF2's value with shared crowding where it differs. Each cycle has its own list of steps, whose choice can change a carbon-bearing precursor's growth hundreds of times, and decide whether there is any. A full layer can jam, since a step's products need their whole size in it, which can give a false lack of growth. Growth can be very sensitive to those sizes: making one residue 7% smaller cut one cycle's a hundredfold, and giving fragments that differ only in H their own sizes, in place of one, moved some onsets by over 200 K, in several functionals alike. Growth counts as the film's where it's near its composition, the precursor doesn't go on depositing with its residues, and no one foreign solid stays favoured, with over one atom a nm² of its foreign elements on the face, through all the doses (in unlimited growth, the precursor's) of the last cycle, or of most of the last ones where they swing. One usually is after some dose, so a real film may be impure. Growth doesn't count as self-limited where a longer dose of the precursor, or of a co-reactant with Al or Zn, was found to raise the deposit steeply, to several layers. All four functionals put every checked deposition from a halide, a carbonyl or RuO4 too far uphill, by about half of its enthalpy's mean size, so a lack of growth, or etching, may be false even where they agree. This model missed our pass mark against published processes (70% of each outcome right, and temperatures within 50 K, better than guessing their median and 75% in order). So did an earlier version, whose cases guided its changes. It ran at its own doses, on flat faces, and is fitted to no case, but wasn't built blind to any. Growth counted, self-limited or not, at any temperature that the paper tried, unless one foreign solid stayed favoured. The figures are rev-vdW-DF2's. Its new cases are too few for a pass. Of 6 processes that grew the metal, it grew it in 3, but all of those are just old cases with one more dose. In 6 that grew an oxide or a nitride, it grew no metal, but nothing else either. For 7 precursors, its temperatures of decomposition were a mean 219 K from the published ones (42% of the absolute temperature; +162 K with its sign), or 120 K (23%; +40 K) if their carbon can become graphite, against 85 K for guessing their median. Many of the published ones are only upper bounds, and one is disputed. On the old cases, which are no test of the changes, it grew the metal in 19 of the 24 that did (RPBE in 4, and rev-vdW-DF2 in 2 if every adsorbate crowds every other), and wrongly in 3 of the 11 that didn't. It was off by 78 K (16%; +58 K) in 18 lowest reported temperatures of growth, against 47 K for guessing, and by 267 K (50%; +255 K) in 8 of decomposition, or 126 K (24%; +37 K) with graphite, against 86 K. Temperatures outside 50 to 650 °C count as those ends, and without graphite 9 of the 15 precursors didn't decompose below 650 °C. Most of the processes that grew the metal burn the ligands of Ru, Rh or Ir, and none confirms the model's growth from a chloride, or of a silicide or an aluminide. The model also missed our pass mark on published processes for Co, Cu, Ni, Pt, W and four nitrides, with no silicide or aluminide among them. They were listed beforehand, but the model was then changed after runs on closely related cycles, and a few weren't calculated. In rev-vdW-DF2 it grew the metal in 13 of 15 that did (7 if every adsorbate crowds every other, and 4 in RPBE), though two of those were only a Cu precursor's own decomposition. The count stayed at 13 until more of nitrogen's steps were added, which made it 14, but that came after these results had been seen, so the gain is no test. It grew the metal in just 2 of 12 more that had been set aside as poorer tests. It grew a conducting nitride in 2 of 10 that did, and only from 450 °C. Of 28 that gave an oxide, another nitride or nothing, it wrongly grew the conductor in 11 (4 with that crowding), and nothing in 14. With O₂ or O₃ as the only co-reactant, all 12 processes of Co, Cu, Ni and W really gave oxides, but it gave the metal in 7. It was off by a mean 122 K (23% of the absolute temperature; +89 K with its sign) in 11 lowest reported temperatures of growth, most of all on the nitrides, against 79 K for guessing their median. In 11 temperatures of decomposition, many only bounds and none on Cu or Ni, it was off by 264 K (51%; +264 K), or 135 K (26%; +84 K) with graphite, against 66 K. Those figures count as 650 °C the 2 that didn't grow below that, and the 7 that didn't decompose (1 with graphite)."], "members": [{"member": "B2H6", "note": "In the model all sites are alike, and each fragment and top has the best place that was found, so on this face every site can act as the step's edge, and the terraces have no paths of their own. The precursor's carbon has no sink in the model's main runs, so any that stays shuts the face, and limits the growth by assumption. A lack of deposition by the precursor alone, or a window's upper end, is therefore no sign that it's stable. In the other limit, if its carbon can also become graphite with no barrier, which may be too easy, the precursor alone first goes on depositing at 200 °C in rev-vdW-DF2. Only bare C atoms and chains become graphite, so any other fragments can jam the face, and delay that by over 100 K. Near or below the simulated amounts of B*, DFT's layers rebuild the face or react, so their saturation is unsure, and a real face may go on reacting.", "rev-vdW-DF2": 0.0, "r²SCAN+rVV10": 0.0, "optB88-vdW": 0.0, "RPBE": 0.0}, {"member": "CH3OH", "note": "In the model all sites are alike, and each fragment and top has the best place that was found, so on this face every site can act as the step's edge, and the terraces have no paths of their own. The precursor's carbon has no sink in the model's main runs, so any that stays shuts the face, and limits the growth by assumption. A lack of deposition by the precursor alone, or a window's upper end, is therefore no sign that it's stable. In the other limit, if its carbon can also become graphite with no barrier, which may be too easy, the precursor alone first goes on depositing at 200 °C in rev-vdW-DF2. Only bare C atoms and chains become graphite, so any other fragments can jam the face, and delay that by over 100 K.", "rev-vdW-DF2": 0.0, "r²SCAN+rVV10": 0.0, "optB88-vdW": 0.0, "RPBE": 0.0}, {"member": "H2", "note": "With shared crowding, 200 K. The precursor's own deposition leaves 0 K of rev-vdW-DF2's window if its carbon can also become graphite with no barrier. At 300 °C rev-vdW-DF2 favours solid C after Ir(C2H4)2(acac), by 1.07 eV an atom. The model keeps such atoms on top, for another dose to remove, so a real film may be less pure, or that solid. In the model all sites are alike, and each fragment and top has the best place that was found, so on this face every site can act as the step's edge, and the terraces have no paths of their own. The precursor's carbon has no sink in the model's main runs, so any that stays shuts the face, and limits the growth by assumption. A lack of deposition by the precursor alone, or a window's upper end, is therefore no sign that it's stable. In the other limit, if its carbon can also become graphite with no barrier, which may be too easy, the precursor alone first goes on depositing at 200 °C in rev-vdW-DF2. Only bare C atoms and chains become graphite, so any other fragments can jam the face, and delay that by over 100 K.", "rev-vdW-DF2": 225.0, "r²SCAN+rVV10": 225.0, "optB88-vdW": 225.0, "RPBE": 150.0}, {"member": "H2O", "note": "With shared crowding, 0 K. The precursor's own deposition leaves 0 K of rev-vdW-DF2's window if its carbon can also become graphite with no barrier. At 325 °C rev-vdW-DF2 favours solid C after Ir(C2H4)2(acac), by 1.05 eV an atom. The model keeps such atoms on top, for another dose to remove, so a real film may be less pure, or that solid. In the model all sites are alike, and each fragment and top has the best place that was found, so on this face every site can act as the step's edge, and the terraces have no paths of their own. The precursor's carbon has no sink in the model's main runs, so any that stays shuts the face, and limits the growth by assumption. A lack of deposition by the precursor alone, or a window's upper end, is therefore no sign that it's stable. In the other limit, if its carbon can also become graphite with no barrier, which may be too easy, the precursor alone first goes on depositing at 200 °C in rev-vdW-DF2. Only bare C atoms and chains become graphite, so any other fragments can jam the face, and delay that by over 100 K.", "rev-vdW-DF2": 200.0, "r²SCAN+rVV10": 175.0, "optB88-vdW": 200.0, "RPBE": 150.0}, {"member": "HCOOH", "note": "With shared crowding, 0 K. The precursor's own deposition leaves 0 K of rev-vdW-DF2's window if its carbon can also become graphite with no barrier. At 375 °C rev-vdW-DF2 favours solid C after Ir(C2H4)2(acac), by 1.07 eV an atom. The model keeps such atoms on top, for another dose to remove, so a real film may be less pure, or that solid. In the model all sites are alike, and each fragment and top has the best place that was found, so on this face every site can act as the step's edge, and the terraces have no paths of their own. The precursor's carbon has no sink in the model's main runs, so any that stays shuts the face, and limits the growth by assumption. A lack of deposition by the precursor alone, or a window's upper end, is therefore no sign that it's stable. In the other limit, if its carbon can also become graphite with no barrier, which may be too easy, the precursor alone first goes on depositing at 200 °C in rev-vdW-DF2. Only bare C atoms and chains become graphite, so any other fragments can jam the face, and delay that by over 100 K.", "rev-vdW-DF2": 100.0, "r²SCAN+rVV10": 75.0, "optB88-vdW": 100.0, "RPBE": 100.0}, {"member": "N2H4", "note": "With shared crowding, 125 K. The precursor's own deposition leaves 0 K of rev-vdW-DF2's window if its carbon can also become graphite with no barrier. At 375 °C rev-vdW-DF2 favours solid C after Ir(C2H4)2(acac), by 1.08 eV an atom. The model keeps such atoms on top, for another dose to remove, so a real film may be less pure, or that solid. In the model all sites are alike, and each fragment and top has the best place that was found, so on this face every site can act as the step's edge, and the terraces have no paths of their own. The precursor's carbon has no sink in the model's main runs, so any that stays shuts the face, and limits the growth by assumption. A lack of deposition by the precursor alone, or a window's upper end, is therefore no sign that it's stable. In the other limit, if its carbon can also become graphite with no barrier, which may be too easy, the precursor alone first goes on depositing at 200 °C in rev-vdW-DF2. Only bare C atoms and chains become graphite, so any other fragments can jam the face, and delay that by over 100 K.", "rev-vdW-DF2": 100.0, "r²SCAN+rVV10": 50.0, "optB88-vdW": 100.0, "RPBE": 150.0}, {"member": "NH3", "note": "With shared crowding, 0 K. The precursor's own deposition leaves 0 K of rev-vdW-DF2's window if its carbon can also become graphite with no barrier. At 350 °C rev-vdW-DF2 favours solid C after Ir(C2H4)2(acac), by 1.07 eV an atom. The model keeps such atoms on top, for another dose to remove, so a real film may be less pure, or that solid. In the model all sites are alike, and each fragment and top has the best place that was found, so on this face every site can act as the step's edge, and the terraces have no paths of their own. The precursor's carbon has no sink in the model's main runs, so any that stays shuts the face, and limits the growth by assumption. A lack of deposition by the precursor alone, or a window's upper end, is therefore no sign that it's stable. In the other limit, if its carbon can also become graphite with no barrier, which may be too easy, the precursor alone first goes on depositing at 200 °C in rev-vdW-DF2. Only bare C atoms and chains become graphite, so any other fragments can jam the face, and delay that by over 100 K.", "rev-vdW-DF2": 150.0, "r²SCAN+rVV10": 125.0, "optB88-vdW": 150.0, "RPBE": 150.0}, {"member": "O2", "note": "With shared crowding, 50 K. The precursor's own deposition leaves 0 K of rev-vdW-DF2's window if its carbon can also become graphite with no barrier. At 300 °C rev-vdW-DF2 favours solid C after Ir(C2H4)2(acac), by 1.05 eV an atom; and IrO2 after O2, by 0.42 eV an atom. The model keeps such atoms on top, for another dose to remove, so a real film may be less pure, or that solid. In the model all sites are alike, and each fragment and top has the best place that was found, so on this face every site can act as the step's edge, and the terraces have no paths of their own. The precursor's carbon has no sink in the model's main runs, so any that stays shuts the face, and limits the growth by assumption. A lack of deposition by the precursor alone, or a window's upper end, is therefore no sign that it's stable. In the other limit, if its carbon can also become graphite with no barrier, which may be too easy, the precursor alone first goes on depositing at 200 °C in rev-vdW-DF2. Only bare C atoms and chains become graphite, so any other fragments can jam the face, and delay that by over 100 K. IrO2 or IrO3 leaves as fast as its vapour pressure in the model allows at 325 to 650 °C in rev-vdW-DF2; 500 to 650 °C in r²SCAN+rVV10; 325 to 650 °C in optB88-vdW. That rate is an upper bound, and the pressure can be several powers of ten off, so any etching, onset or end of growth there is unsure. Up to 400 °C the film is etched as IrO3 in only some functionals (400 °C in rev-vdW-DF2; 100 to 400 °C in RPBE), so that may be their error. At 100 °C that gas's vapour pressure is about 1e-16 Pa in rev-vdW-DF2, 1e-25 Pa in r²SCAN+rVV10, 1e-17 Pa in optB88-vdW and 1e3 Pa in RPBE. In rev-vdW-DF2 at 125 to 475 °C the cycles leave over 1.5 units of adsorbed oxide on each nm². It's crowded by its footprint, a rough rule on which the growth can depend strongly.", "rev-vdW-DF2": 200.0, "r²SCAN+rVV10": 200.0, "optB88-vdW": 200.0, "RPBE": 0.0}, {"member": "O2 and then H2", "note": "With shared crowding, 175 K. The precursor's own deposition leaves 50 K of rev-vdW-DF2's window if its carbon can also become graphite with no barrier. At 250 °C rev-vdW-DF2 favours solid C after Ir(C2H4)2(acac), by 1.15 eV an atom; and IrO2 after O2, by 0.47 eV an atom. The model keeps such atoms on top, for another dose to remove, so a real film may be less pure, or that solid. In the model all sites are alike, and each fragment and top has the best place that was found, so on this face every site can act as the step's edge, and the terraces have no paths of their own. The precursor's carbon has no sink in the model's main runs, so any that stays shuts the face, and limits the growth by assumption. A lack of deposition by the precursor alone, or a window's upper end, is therefore no sign that it's stable. In the other limit, if its carbon can also become graphite with no barrier, which may be too easy, the precursor alone first goes on depositing at 200 °C in rev-vdW-DF2. Only bare C atoms and chains become graphite, so any other fragments can jam the face, and delay that by over 100 K. IrO2 or IrO3 leaves as fast as its vapour pressure in the model allows at 325 to 650 °C in rev-vdW-DF2; 500 to 650 °C in r²SCAN+rVV10; 325 to 650 °C in optB88-vdW. That rate is an upper bound, and the pressure can be several powers of ten off, so any etching, onset or end of growth there is unsure. Up to 400 °C the film is etched as IrO3 in only some functionals (400 °C in rev-vdW-DF2; 400 °C in optB88-vdW; 100 to 400 °C in RPBE), so that may be their error. At 100 °C that gas's vapour pressure is about 1e-16 Pa in rev-vdW-DF2, 1e-25 Pa in r²SCAN+rVV10, 1e-17 Pa in optB88-vdW and 1e3 Pa in RPBE.", "rev-vdW-DF2": 225.0, "r²SCAN+rVV10": 275.0, "optB88-vdW": 250.0, "RPBE": 0.0}, {"member": "O3", "note": "With shared crowding, 25 K. The precursor's own deposition leaves 0 K of rev-vdW-DF2's window if its carbon can also become graphite with no barrier. At 300 °C rev-vdW-DF2 favours solid C after Ir(C2H4)2(acac), by 1.05 eV an atom; and IrO2 after O3, by 1.06 eV an atom. The model keeps such atoms on top, for another dose to remove, so a real film may be less pure, or that solid. In the model all sites are alike, and each fragment and top has the best place that was found, so on this face every site can act as the step's edge, and the terraces have no paths of their own. The precursor's carbon has no sink in the model's main runs, so any that stays shuts the face, and limits the growth by assumption. A lack of deposition by the precursor alone, or a window's upper end, is therefore no sign that it's stable. In the other limit, if its carbon can also become graphite with no barrier, which may be too easy, the precursor alone first goes on depositing at 200 °C in rev-vdW-DF2. Only bare C atoms and chains become graphite, so any other fragments can jam the face, and delay that by over 100 K. IrO2 or IrO3 leaves as fast as its vapour pressure in the model allows at 325 and 400 to 650 °C in rev-vdW-DF2; 500 to 650 °C in r²SCAN+rVV10; 325 to 650 °C in optB88-vdW; 75 °C in RPBE. That rate is an upper bound, and the pressure can be several powers of ten off, so any etching, onset or end of growth there is unsure. Up to 400 °C the film is etched as IrO3 in only some functionals (400 °C in rev-vdW-DF2; 50 to 400 °C in RPBE), so that may be their error. At 50 °C that gas's vapour pressure is about 1e-21 Pa in rev-vdW-DF2, 1e-30 Pa in r²SCAN+rVV10, 1e-22 Pa in optB88-vdW and 1e2 Pa in RPBE. In rev-vdW-DF2 at 50 to 100 and 175 to 475 °C the cycles leave over 1.5 units of adsorbed oxide on each nm². It's crowded by its footprint, a rough rule on which the growth can depend strongly.", "rev-vdW-DF2": 200.0, "r²SCAN+rVV10": 225.0, "optB88-vdW": 200.0, "RPBE": 0.0}, {"member": "O3 and then H2", "note": "With shared crowding, 200 K. The precursor's own deposition leaves 50 K of rev-vdW-DF2's window if its carbon can also become graphite with no barrier. At 275 °C rev-vdW-DF2 favours solid C after Ir(C2H4)2(acac), by 1.08 eV an atom; and IrO2 after O3, by 1.11 eV an atom. The model keeps such atoms on top, for another dose to remove, so a real film may be less pure, or that solid. In the model all sites are alike, and each fragment and top has the best place that was found, so on this face every site can act as the step's edge, and the terraces have no paths of their own. The precursor's carbon has no sink in the model's main runs, so any that stays shuts the face, and limits the growth by assumption. A lack of deposition by the precursor alone, or a window's upper end, is therefore no sign that it's stable. In the other limit, if its carbon can also become graphite with no barrier, which may be too easy, the precursor alone first goes on depositing at 200 °C in rev-vdW-DF2. Only bare C atoms and chains become graphite, so any other fragments can jam the face, and delay that by over 100 K. IrO2 or IrO3 leaves as fast as its vapour pressure in the model allows at 325 and 400 to 650 °C in rev-vdW-DF2; 500 to 650 °C in r²SCAN+rVV10; 325 to 650 °C in optB88-vdW; 75 °C in RPBE. That rate is an upper bound, and the pressure can be several powers of ten off, so any etching, onset or end of growth there is unsure. Up to 400 °C the film is etched as IrO3 in only some functionals (400 °C in rev-vdW-DF2; 400 °C in optB88-vdW; 50 to 400 °C in RPBE), so that may be their error. At 50 °C that gas's vapour pressure is about 1e-21 Pa in rev-vdW-DF2, 1e-30 Pa in r²SCAN+rVV10, 1e-22 Pa in optB88-vdW and 1e2 Pa in RPBE.", "rev-vdW-DF2": 250.0, "r²SCAN+rVV10": 275.0, "optB88-vdW": 250.0, "RPBE": 0.0}, {"member": "Si2H6", "note": "In the model all sites are alike, and each fragment and top has the best place that was found, so on this face every site can act as the step's edge, and the terraces have no paths of their own. The precursor's carbon has no sink in the model's main runs, so any that stays shuts the face, and limits the growth by assumption. A lack of deposition by the precursor alone, or a window's upper end, is therefore no sign that it's stable. In the other limit, if its carbon can also become graphite with no barrier, which may be too easy, the precursor alone first goes on depositing at 200 °C in rev-vdW-DF2. Only bare C atoms and chains become graphite, so any other fragments can jam the face, and delay that by over 100 K.", "rev-vdW-DF2": 0.0, "r²SCAN+rVV10": 0.0, "optB88-vdW": 0.0, "RPBE": 0.0}, {"member": "SiH4", "note": "In the model all sites are alike, and each fragment and top has the best place that was found, so on this face every site can act as the step's edge, and the terraces have no paths of their own. The precursor's carbon has no sink in the model's main runs, so any that stays shuts the face, and limits the growth by assumption. A lack of deposition by the precursor alone, or a window's upper end, is therefore no sign that it's stable. In the other limit, if its carbon can also become graphite with no barrier, which may be too easy, the precursor alone first goes on depositing at 200 °C in rev-vdW-DF2. Only bare C atoms and chains become graphite, so any other fragments can jam the face, and delay that by over 100 K.", "rev-vdW-DF2": 0.0, "r²SCAN+rVV10": 0.0, "optB88-vdW": 0.0, "RPBE": 0.0}], "agreement": {"margin": 25.0, "all methods but RPBE": {"on_each_member's_sign": {"agree": 9, "disagree": 0, "too_close_to_tell": 4}, "on_each_pair's_order": {"agree": 59, "disagree": 0, "too_close_to_tell": 19}}, "all methods": {"on_each_member's_sign": {"agree": 5, "disagree": 0, "too_close_to_tell": 8}, "on_each_pair's_order": {"agree": 23, "disagree": 17, "too_close_to_tell": 38}}, "r²SCAN+rVV10 against rev-vdW-DF2": {"on_each_member's_sign": {"agree": 9, "disagree": 0, "too_close_to_tell": 4}, "on_each_pair's_order": {"agree": 59, "disagree": 0, "too_close_to_tell": 19}, "mean_difference": -1.92, "mean_absolute_difference_as_percent_of_the_mean_size": 13.6, "mean_absolute_difference_in_changes_between_members_as_percent_of_their_mean_size": 25.4}, "optB88-vdW against rev-vdW-DF2": {"on_each_member's_sign": {"agree": 9, "disagree": 0, "too_close_to_tell": 4}, "on_each_pair's_order": {"agree": 59, "disagree": 0, "too_close_to_tell": 19}, "mean_difference": 1.92, "mean_absolute_difference_as_percent_of_the_mean_size": 1.5, "mean_absolute_difference_in_changes_between_members_as_percent_of_their_mean_size": 3.4}, "RPBE against rev-vdW-DF2": {"on_each_member's_sign": {"agree": 5, "disagree": 0, "too_close_to_tell": 8}, "on_each_pair's_order": {"agree": 23, "disagree": 13, "too_close_to_tell": 42}, "mean_difference": -73.1, "mean_absolute_difference_as_percent_of_the_mean_size": 63.6, "mean_absolute_difference_in_changes_between_members_as_percent_of_their_mean_size": 102.3}}}]}